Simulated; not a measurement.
{"reaction": "HfI4 + Si2Cl6 → Hf(SiCl3)I3 + SiCl3I", "what": "Silylation in the gas: I on Hf changes places with SiCl3 on the Si of Si2Cl6.", "about": "One reaction of two uncharged molecules in the gas. The first is a precursor for atomic layer or chemical vapour deposition, a fragment of one or the product of its earlier exchanges, and the other a co-reactant, etchant, by-product or radical that it may meet. Such reactions run where doses overlap, and are only analogues of those on a surface. The reaction was listed by rule, so the same pair may react faster in another way, and its molecules may never have been made. Each is taken as a monomer, though some, such as BH3 and many of Al's, dimerise. Formulas show which atoms are joined, and no multiple bonds.", "method": {"program": "PySCF 2.15.1, in Gaussian basis sets with density fitting. Elements beyond Kr have scalar-relativistic core potentials, and lighter ones no relativity.", "search": "The learned potential OrbMol-v2 searched each molecule's shapes, conformers and spins. It sought the path from random guesses with the bonds half made, and by drawing the free molecules together, and followed each saddle down on both sides. Isomers of one complex are taken to interconvert freely.", "structures": "The lowest few forms of each molecule and the lowest path's saddles were relaxed in ωB97X-D3(BJ), in def2-TZVP with def2-SVP on C and H. So were that path's intermediates, and the reactants' complex and the deepest one where the potential binds them by over 34 kJ/mol, in one whole spin. That functional also gave the harmonic vibrations (by finite differences), the dipoles, the Mayer bond orders and the Hirshfeld charges, whose free atoms are spherical, spin-restricted Hartree–Fock ones.", "energies": "Single points on those structures in def2-TZVPD, with no counterpoise correction. ωB97M-V is the main method, and each molecule has the spin that is lowest in it. Open shells are unrestricted, and so is a singlet saddle, pair's complex or molecule with a partly filled d shell, where ωB97X-D3(BJ) finds that lower. Those states were tested for stability only in that functional, from which the others start. The d⁰ molecules of Cr, Ru and Os were tested too, unless a doubt says otherwise, but are taken as open shells only where all four functionals prefer that by 8 kJ/mol or more, since exact exchange favours it. Other singlet molecules are restricted and untested. r²SCAN has no exact exchange, and usually puts barriers too low. Spin–orbit coupling is left out, but for the levels of free O, OH and halogen atoms, which are from separate first-order PBE0 runs in our DFT code.", "CCSD(T)": "On restricted Hartree–Fock orbitals with a frozen core, in def2-TZVPP, plus MP2's change on going to def2-QZVPP. It isn't extrapolated to a complete basis. Transition metals' outer s and p shells, and the d shells of Ga to Br and In to I, are correlated in these valence bases with no counterpoise correction, which overbinds their saddles and complexes (by up to 26 kJ/mol, or 39%, in a few tests in MP2).", "thermal_terms": "Ideal gases at 1 bar, of rigid rotors with unscaled harmonic vibrations, each in one conformer. The entropy of modes under about 100 cm⁻¹ is damped by Grimme's formula. All the methods share these terms.", "rates": "Transition-state theory from the free reactants over each saddle, with Eckart's tunnelling. That is in series with their meeting, as hard spheres 5 Å across, and with the products' parting, by detailed balance with such a meeting (or for a single product, with its falling apart at kT/h). They're forward rates, in the limit of high pressure, with any complex in a steady state. An error of 10 kJ/mol changes one eightfold at 300 °C. The shared entropies' error can be tenfold too, and isn't in the spread."}, "known_errors": ["Against measurements on small molecules, ωB97M-V missed three of our five marks. Its reaction enthalpies are off by 7 kJ/mol on average (8%) in 27 cases with no transition metal, which passed, and by 20 (24%) in 14 with one, which missed. Its 16 rates of abstraction are off threefold on average, which passed. Its 12 other rates are off twentyfold, and their changes between like cases by 106%, which missed. The worst are its only two of transition metals: Ti(NMe2)4 with NH3 is ten million times too slow, for no known reason, and Fe(CO)4 with H2, which changes spin, 20,000 times too fast. Its 20 activation energies are off by 7 kJ/mol (42%), which missed. In that order CCSD(T), which lacks that Ti case, is off by 6%, 16%, elevenfold, eightfold and 21%. Four more cases have no calculated rate. Nearly all the rates are of silanes and germanes, and none is of Mo, W, Ru, Rh or Ir, nor of an exchange between centres, a silylation, an addition to an oxo or a transfer of O.", "In 47 random cases with a rate, most of them small, a separate search from other random starts gave one over ten times higher in 1 (2%), by 300,000 times, and over ten times lower in 2.", "DFT refines only the potential's lowest saddle for a stage, unless that fails. "], "molecules": {"HfI4": {"spin": "singlet", "reacting_bonds": ["Hf–I 2.64 Å, order 1.26"], "charges_e": ["Hf +0.39"], "dipole_D": 0.0, "symmetry_number": 12}, "Si2Cl6": {"spin": "singlet", "reacting_bonds": ["Si–Si 2.31 Å, order 0.90"], "charges_e": ["Si +0.24"], "dipole_D": 0.0, "symmetry_number": 6}, "Hf(SiCl3)I3": {"spin": "singlet", "reacting_bonds": ["Hf–Si 2.63 Å, order 0.79"], "charges_e": ["Hf +0.35"], "dipole_D": 0.79, "symmetry_number": 1}, "SiCl3I": {"spin": "singlet", "reacting_bonds": ["Si–I 2.39 Å, order 1.24"], "charges_e": ["Si +0.29"], "dipole_D": 0.48, "symmetry_number": 3}}, "reaction_enthalpy_at_298_K_kJ_mol": {"ωB97M-V": 100.1, "PW6B95-D3(BJ)": 99.9, "PBE0-D3(BJ)": 105.7, "r²SCAN-D4": 110.5, "CCSD(T)": 108.4, "range": "10.6 kJ/mol, 10% of their mean size", "signs": "agree"}, "of_which_zero_point_kJ_mol": -1.3, "reaction_entropy_at_298_K_J_mol_K": 27.5, "ωB97M-V_reaction_free_energy_at_1_bar_kJ_mol": {"100 °C": 89.6, "200 °C": 86.4, "300 °C": 83.1, "400 °C": 79.7}, "paths": [{"whole_spin": "singlet", "tries": 192, "path": "The lowest found. A lower one may exist.", "stages": [{"saddle_between": "the reactants' complex and the products' complex, by descents in DFT", "imaginary_mode_cm-1": "105i", "enthalpy_over_the_free_reactants_at_298_K_kJ_mol": {"ωB97M-V": 180.4, "PW6B95-D3(BJ)": 146.3, "PBE0-D3(BJ)": 169.9, "r²SCAN-D4": 202.6, "range": "56.3 kJ/mol, 32% of their mean size", "signs": "agree"}, "of_which_zero_point_kJ_mol": 1.5, "entropy_at_298_K_J_mol_K": -194.8, "parting": ["Hf–I 2.93 Å, order 0.52", "Si–Si 2.78 Å, order 0.43"], "forming": ["Hf–Si 2.92 Å, order 0.36", "Si–I 2.48 Å, order 0.97"], "other_bonds_between_the_two": ["Hf–Cl 2.71 Å, order 0.39", "Hf–Si 3.23 Å, order 0.12", "Hf–Cl 2.86 Å, order 0.28"], "charge_on_the_first_reactants_atoms_e": -0.02, "structure_Å": "Hf 0.00 0.00 0.00; I 1.51 2.18 0.42; I -0.59 -0.05 -2.60; I 2.22 -1.52 0.03; I -0.28 -0.41 2.89; Cl -1.91 1.92 0.13; Si -2.84 0.09 0.70; Cl -3.83 0.77 2.37; Cl -4.22 -0.33 -0.73; Si -1.62 -2.17 1.76; Cl -0.81 -3.74 2.80; Cl -1.04 -2.66 -0.15; Cl -3.60 -2.47 2.08"}], "lowest_complexes_found": [{"what": "the products' complex", "enthalpy_over_the_free_reactants_at_298_K_kJ_mol": {"ωB97M-V": 72.8, "PW6B95-D3(BJ)": 59.5, "PBE0-D3(BJ)": 76.3, "r²SCAN-D4": 99.4, "range": "39.9 kJ/mol, 52% of their mean size", "signs": "agree"}, "entropy_at_298_K_J_mol_K": -167.2, "parting": ["Hf–I 3.04 Å, order 0.40", "Si–Si 4.73 Å, order 0.00"], "forming": ["Hf–Si 2.67 Å, order 0.73", "Si–I 2.44 Å, order 1.07"], "other_bonds_between_the_two": ["Hf–Cl 2.65 Å, order 0.48"], "charge_on_the_first_reactants_atoms_e": 0.0}]}], "rates": {"°C": [100, 200, 300, 400], "log10_rate_constant_cm3_per_molecule_and_s": {"ωB97M-V": [-41.9, -36.4, -32.7, -30.2], "PW6B95-D3(BJ)": [-37.1, -32.6, -29.6, -27.5], "PBE0-D3(BJ)": [-40.4, -35.2, -31.8, -29.3], "r²SCAN-D4": [-45.0, -38.8, -34.8, -31.9], "range": [7.9, 6.2, 5.2, 4.4]}, "ωB97M-V_log10_chance_per_collision": [-32.1, -26.6, -23.0, -20.5], "ωB97M-V_limited_at_300_°C_by": "a saddle", "ωB97M-V_tunnelling_factor_at_the_highest_saddle": [1.0, 1.0, 1.0, 1.0]}, "notes_on_the_results": {"doubts": ["In the product an atom bridges the metal and a Si (Si–Cl 2.20 Å, order 0.83), which its formula doesn't show."]}, "run_times": ["search over shapes, conformers and spins, with the learned potential OrbMol-v2, 4 runs (5 to 8 atoms): 12 to 24 s each on 4 vCPUs (AMD EPYC).", "ωB97X-D3(BJ) relaxations and vibrations, and single points in four functionals, in PySCF, 3 runs (5 to 8 atoms): 157 to 576 s each on 8 vCPUs (AMD EPYC).", "ωB97X-D3(BJ) relaxations and vibrations, and single points in four functionals, in PySCF (8 atoms): 1,216 s on 16 vCPUs (Intel Xeon).", "search for a reaction's path, with the learned potential OrbMol-v2, 2 runs (13 atoms): 343 to 386 s each on 16 vCPUs (AMD EPYC).", "ωB97X-D3(BJ) saddle search and vibrations, and single points in four functionals, in PySCF (13 atoms): 13,495 s on 32 vCPUs (AMD EPYC).", "ωB97X-D3(BJ) relaxation of a complex, its vibrations, and single points in four functionals, in PySCF (13 atoms): 6,434 s on 32 vCPUs (AMD EPYC).", "CCSD(T) in a triple-zeta basis, and MP2 in that and a quadruple-zeta one, in PySCF, 2 runs (5 to 8 atoms): 1,367 to 1,452 s each on 16 vCPUs (AMD EPYC).", "CCSD(T) in a triple-zeta basis, and MP2 in that and a quadruple-zeta one, in PySCF (8 atoms): 3,551 s on 32 vCPUs (AMD EPYC).", "CCSD(T) in a triple-zeta basis, and MP2 in that and a quadruple-zeta one, in PySCF (5 atoms): 537 s on 8 vCPUs (AMD EPYC)."]}